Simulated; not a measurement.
{"formula": "La2O2(SeO3)", "space_group": "Pc", "property": "Raman spectrum", "method": {"name": "harmonic modes at Γ, from force constants, Born charges and Raman tensors by perturbation theory in r²SCAN, with Placzek's formula for a powder's areas at 532 nm and 300 K, off resonance", "program": "The DFT code, with our own scripts for the modes, their symmetries and their areas", "known_error": "In our tests on 40 insulators, half of 110 measured Raman lines were met within 1.4%, and nine in ten within 7%; the line of largest area was the one that is measured strongest in 8 of 10 crystals (whose spectra we took from memory), and no efficiency was set against a measured one."}, "notes": ["Strongest means of largest area. Widths aren't calculated, and a narrow line may stand taller.", "Only a few kinds of bond are examined in naming a mode's motion, so it may also stretch others.", "Stability away from Γ wasn't calculated.", "The remaining notes are on the crystal's structure and ground state.", "The gap in r²SCAN is typically 20 to 30% too narrow, by our tests."], "caution": "The crystal's structure or ground state is in some doubt; see the notes after the results.", "values": {"lines_allowed_by_symmetry": 93, "strongest_line_cm-1": 820, "strongest_line_percent_of_area": 17, "strongest_line_efficiency_1e-9_per_cm_per_sr": 160, "total_efficiency_1e-9_per_cm_per_sr": 950, "lines": [{"frequency_cm-1": 41, "symmetry": "A′", "area_percent_of_strongest": null, "kinetic_energy_and_motion": "La 58%, O 23%, Se 18%"}, {"frequency_cm-1": 62, "symmetry": "A″", "area_percent_of_strongest": "<1", "kinetic_energy_and_motion": "O 38%, La 32%, Se 31%"}, {"frequency_cm-1": 66, "symmetry": "A′", "area_percent_of_strongest": 3, "kinetic_energy_and_motion": "La 59%, O 21%, Se 19%"}, {"frequency_cm-1": 73, "symmetry": "A″", "area_percent_of_strongest": "<1", "kinetic_energy_and_motion": "Se 40%, La 30%, O 30%; shifts SeO₃ groups"}, {"frequency_cm-1": 81, "symmetry": "A″", "area_percent_of_strongest": 2, "kinetic_energy_and_motion": "La 70%, O 21%"}, {"frequency_cm-1": 83, "symmetry": "A′", "area_percent_of_strongest": 1, "kinetic_energy_and_motion": "O 52%, Se 34%; shifts SeO₃ groups"}, {"frequency_cm-1": 87, "symmetry": "A″", "area_percent_of_strongest": 2, "kinetic_energy_and_motion": "La 50%, O 27%, Se 23%"}, {"frequency_cm-1": 91, "symmetry": "A″", "area_percent_of_strongest": 1, "kinetic_energy_and_motion": "La 67%, O 28%"}, {"frequency_cm-1": 93, "symmetry": "A′", "area_percent_of_strongest": 5, "kinetic_energy_and_motion": "O 42%, La 35%, Se 23%"}, {"frequency_cm-1": 100, "symmetry": "A″", "area_percent_of_strongest": 1, "kinetic_energy_and_motion": "O 44%, La 38%, Se 18%"}, {"frequency_cm-1": 101, "symmetry": "A′", "area_percent_of_strongest": 8, "kinetic_energy_and_motion": "La 63%, O 24%"}, {"frequency_cm-1": 108, "symmetry": "A″", "area_percent_of_strongest": 2, "kinetic_energy_and_motion": "La 37%, O 32%, Se 31%"}, {"frequency_cm-1": 109, "symmetry": "A′", "area_percent_of_strongest": 1, "kinetic_energy_and_motion": "La 57%, O 25%, Se 17%"}, {"frequency_cm-1": 110, "symmetry": "A′", "area_percent_of_strongest": 6, "kinetic_energy_and_motion": "La 69%, O 22%"}, {"frequency_cm-1": 111, "symmetry": "A″", "area_percent_of_strongest": 7, "kinetic_energy_and_motion": "La 54%, O 25%, Se 21%"}, {"frequency_cm-1": 114, "symmetry": "A′", "area_percent_of_strongest": 7, "kinetic_energy_and_motion": "La 43%, O 37%, Se 20%"}, {"frequency_cm-1": 115, "symmetry": "A′", "area_percent_of_strongest": 11, "kinetic_energy_and_motion": "La 43%, O 31%, Se 27%"}, {"frequency_cm-1": 118, "symmetry": "A″", "area_percent_of_strongest": 5, "kinetic_energy_and_motion": "La 91%"}, {"frequency_cm-1": 119, "symmetry": "A″", "area_percent_of_strongest": 2, "kinetic_energy_and_motion": "La 70%, Se 16%"}, {"frequency_cm-1": 123, "symmetry": "A′", "area_percent_of_strongest": 11, "kinetic_energy_and_motion": "Se 40%, La 33%, O 26%"}, {"frequency_cm-1": 124, "symmetry": "A″", "area_percent_of_strongest": 4, "kinetic_energy_and_motion": "La 49%, O 32%, Se 18%"}, {"frequency_cm-1": 127, "symmetry": "A″", "area_percent_of_strongest": 7, "kinetic_energy_and_motion": "La 54%, Se 27%, O 18%"}, {"frequency_cm-1": 129, "symmetry": "A′", "area_percent_of_strongest": 4, "kinetic_energy_and_motion": "La 58%, O 27%, Se 16%"}, {"frequency_cm-1": 135, "symmetry": "A′", "area_percent_of_strongest": 3, "kinetic_energy_and_motion": "La 42%, O 36%, Se 22%"}, {"frequency_cm-1": 138, "symmetry": "A″", "area_percent_of_strongest": 4, "kinetic_energy_and_motion": "Se 48%, La 27%, O 25%; shifts SeO₃ groups"}, {"frequency_cm-1": 143, "symmetry": "A″", "area_percent_of_strongest": 1, "kinetic_energy_and_motion": "La 47%, O 43%"}, {"frequency_cm-1": 145, "symmetry": "A″", "area_percent_of_strongest": "<1", "kinetic_energy_and_motion": "O 58%, La 34%"}, {"frequency_cm-1": 149, "symmetry": "A′", "area_percent_of_strongest": 7, "kinetic_energy_and_motion": "O 44%, La 40%, Se 16%"}, {"frequency_cm-1": 150, "symmetry": "A″", "area_percent_of_strongest": 2, "kinetic_energy_and_motion": "O 50%, La 26%, Se 25%"}, {"frequency_cm-1": 151, "symmetry": "A′", "area_percent_of_strongest": 4, "kinetic_energy_and_motion": "O 68%, Se 22%; turns SeO₃ groups"}, {"frequency_cm-1": 158, "symmetry": "A′", "area_percent_of_strongest": 5, "kinetic_energy_and_motion": "O 61%, Se 24%, La 15%"}, {"frequency_cm-1": 160, "symmetry": "A′", "area_percent_of_strongest": 8, "kinetic_energy_and_motion": "O 56%, La 26%, Se 18%"}, {"frequency_cm-1": 162, "symmetry": "A″", "area_percent_of_strongest": 3, "kinetic_energy_and_motion": "O 59%, La 28%; turns SeO₃ groups"}, {"frequency_cm-1": 165, "symmetry": "A″", "area_percent_of_strongest": 1, "kinetic_energy_and_motion": "La 53%, O 36%"}, {"frequency_cm-1": 170, "symmetry": "A′", "area_percent_of_strongest": 6, "kinetic_energy_and_motion": "O 76%"}, {"frequency_cm-1": 176, "symmetry": "A′", "area_percent_of_strongest": 3, "kinetic_energy_and_motion": "O 50%, La 42%"}, {"frequency_cm-1": 178, "symmetry": "A″", "area_percent_of_strongest": 1, "kinetic_energy_and_motion": "O 76%; turns SeO₃ groups"}, {"frequency_cm-1": 186, "symmetry": "A″", "area_percent_of_strongest": 3, "kinetic_energy_and_motion": "La 53%, O 43%"}, {"frequency_cm-1": 194, "symmetry": "A′", "area_percent_of_strongest": 2, "kinetic_energy_and_motion": "La 46%, O 41%"}, {"frequency_cm-1": 195, "symmetry": "A″", "area_percent_of_strongest": 1, "kinetic_energy_and_motion": "La 83%"}, {"frequency_cm-1": 202, "symmetry": "A″", "area_percent_of_strongest": 2, "kinetic_energy_and_motion": "O 72%; turns SeO₃ groups"}, {"frequency_cm-1": 203, "symmetry": "A′", "area_percent_of_strongest": 7, "kinetic_energy_and_motion": "La 59%, O 39%"}, {"frequency_cm-1": 203, "symmetry": "A″", "area_percent_of_strongest": 4, "kinetic_energy_and_motion": "La 63%, O 35%"}, {"frequency_cm-1": 204, "symmetry": "A′", "area_percent_of_strongest": 1, "kinetic_energy_and_motion": "La 86%"}, {"frequency_cm-1": 218, "symmetry": "A′", "area_percent_of_strongest": 3, "kinetic_energy_and_motion": "O 75%, La 16%; turns SeO₃ groups"}, {"frequency_cm-1": 224, "symmetry": "A′", "area_percent_of_strongest": 8, "kinetic_energy_and_motion": "La 82%"}, {"frequency_cm-1": 232, "symmetry": "A″", "area_percent_of_strongest": 2, "kinetic_energy_and_motion": "O 76%; turns SeO₃ groups"}, {"frequency_cm-1": 258, "symmetry": "A″", "area_percent_of_strongest": 19, "kinetic_energy_and_motion": "O 89%; stretches La–O"}, {"frequency_cm-1": 259, "symmetry": "A′", "area_percent_of_strongest": 3, "kinetic_energy_and_motion": "O 88%; stretches La–O"}, {"frequency_cm-1": 261, "symmetry": "A′", "area_percent_of_strongest": 7, "kinetic_energy_and_motion": "O 91%; stretches La–O"}, {"frequency_cm-1": 274, "symmetry": "A′", "area_percent_of_strongest": 4, "kinetic_energy_and_motion": "O 94%; stretches La–O"}, {"frequency_cm-1": 287, "symmetry": "A′", "area_percent_of_strongest": 1, "kinetic_energy_and_motion": "O 97%; stretches La–O"}, {"frequency_cm-1": 299, "symmetry": "A′", "area_percent_of_strongest": 14, "kinetic_energy_and_motion": "O 96%; stretches La–O"}, {"frequency_cm-1": 305, "symmetry": "A′", "area_percent_of_strongest": 18, "kinetic_energy_and_motion": "O 94%; stretches La–O"}, {"frequency_cm-1": 318, "symmetry": "A′", "area_percent_of_strongest": 4, "kinetic_energy_and_motion": "O 94%; stretches La–O"}, {"frequency_cm-1": 318, "symmetry": "A″", "area_percent_of_strongest": 1, "kinetic_energy_and_motion": "O 95%; stretches La–O"}, {"frequency_cm-1": 334, "symmetry": "A″", "area_percent_of_strongest": 1, "kinetic_energy_and_motion": "O 97%; stretches La–O"}, {"frequency_cm-1": 339, "symmetry": "A″", "area_percent_of_strongest": 6, "kinetic_energy_and_motion": "O 93%; stretches La–O"}, {"frequency_cm-1": 345, "symmetry": "A′", "area_percent_of_strongest": 5, "kinetic_energy_and_motion": "O 91%; bends SeO₃ groups"}, {"frequency_cm-1": 350, "symmetry": "A″", "area_percent_of_strongest": 2, "kinetic_energy_and_motion": "O 93%; stretches La–O"}, {"frequency_cm-1": 353, "symmetry": "A′", "area_percent_of_strongest": 11, "kinetic_energy_and_motion": "O 89%; bends SeO₃ groups"}, {"frequency_cm-1": 358, "symmetry": "A″", "area_percent_of_strongest": 2, "kinetic_energy_and_motion": "O 98%; stretches La–O"}, {"frequency_cm-1": 359, "symmetry": "A′", "area_percent_of_strongest": 4, "kinetic_energy_and_motion": "O 94%; stretches La–O"}, {"frequency_cm-1": 361, "symmetry": "A″", "area_percent_of_strongest": 2, "kinetic_energy_and_motion": "O 92%; bends SeO₃ groups"}, {"frequency_cm-1": 369, "symmetry": "A′", "area_percent_of_strongest": 3, "kinetic_energy_and_motion": "O 91%; bends SeO₃ groups"}, {"frequency_cm-1": 376, "symmetry": "A″", "area_percent_of_strongest": 3, "kinetic_energy_and_motion": "O 91%; bends SeO₃ groups"}, {"frequency_cm-1": 379, "symmetry": "A′", "area_percent_of_strongest": 11, "kinetic_energy_and_motion": "O 94%; bends SeO₃ groups"}, {"frequency_cm-1": 385, "symmetry": "A″", "area_percent_of_strongest": 1, "kinetic_energy_and_motion": "O 91%; bends SeO₃ groups"}, {"frequency_cm-1": 410, "symmetry": "A″", "area_percent_of_strongest": 2, "kinetic_energy_and_motion": "O 78%, Se 20%; bends SeO₃ groups"}, {"frequency_cm-1": 419, "symmetry": "A′", "area_percent_of_strongest": 5, "kinetic_energy_and_motion": "O 78%, Se 21%; bends SeO₃ groups"}, {"frequency_cm-1": 421, "symmetry": "A″", "area_percent_of_strongest": 3, "kinetic_energy_and_motion": "O 79%, Se 20%; bends SeO₃ groups"}, {"frequency_cm-1": 433, "symmetry": "A′", "area_percent_of_strongest": 2, "kinetic_energy_and_motion": "O 82%, Se 18%; bends SeO₃ groups"}, {"frequency_cm-1": 439, "symmetry": "A″", "area_percent_of_strongest": 22, "kinetic_energy_and_motion": "O 99%; stretches La–O"}, {"frequency_cm-1": 468, "symmetry": "A″", "area_percent_of_strongest": 24, "kinetic_energy_and_motion": "O 99%; stretches La–O"}, {"frequency_cm-1": 478, "symmetry": "A″", "area_percent_of_strongest": "<1", "kinetic_energy_and_motion": "O 92%; stretches La–O"}, {"frequency_cm-1": 508, "symmetry": "A′", "area_percent_of_strongest": 7, "kinetic_energy_and_motion": "O 95%; stretches La–O"}, {"frequency_cm-1": 538, "symmetry": "A″", "area_percent_of_strongest": "<1", "kinetic_energy_and_motion": "O 98%; stretches La–O"}, {"frequency_cm-1": 542, "symmetry": "A″", "area_percent_of_strongest": "<1", "kinetic_energy_and_motion": "O 98%; stretches La–O"}, {"frequency_cm-1": 552, "symmetry": "A′", "area_percent_of_strongest": 2, "kinetic_energy_and_motion": "O 97%; stretches La–O"}, {"frequency_cm-1": 599, "symmetry": "A″", "area_percent_of_strongest": 3, "kinetic_energy_and_motion": "O 94%; stretches La–O"}, {"frequency_cm-1": 609, "symmetry": "A′", "area_percent_of_strongest": 27, "kinetic_energy_and_motion": "O 92%; stretches La–O"}, {"frequency_cm-1": 652, "symmetry": "A′", "area_percent_of_strongest": 18, "kinetic_energy_and_motion": "O 81%, Se 19%; stretches Se–O antisymmetrically"}, {"frequency_cm-1": 654, "symmetry": "A″", "area_percent_of_strongest": 4, "kinetic_energy_and_motion": "O 81%, Se 19%; stretches Se–O antisymmetrically"}, {"frequency_cm-1": 676, "symmetry": "A′", "area_percent_of_strongest": 3, "kinetic_energy_and_motion": "O 82%, Se 17%; stretches Se–O antisymmetrically"}, {"frequency_cm-1": 680, "symmetry": "A″", "area_percent_of_strongest": 2, "kinetic_energy_and_motion": "O 82%, Se 18%; stretches Se–O antisymmetrically"}, {"frequency_cm-1": 693, "symmetry": "A′", "area_percent_of_strongest": 1, "kinetic_energy_and_motion": "O 82%, Se 18%; stretches Se–O antisymmetrically"}, {"frequency_cm-1": 694, "symmetry": "A″", "area_percent_of_strongest": "<1", "kinetic_energy_and_motion": "O 82%, Se 18%; stretches Se–O antisymmetrically"}, {"frequency_cm-1": 733, "symmetry": "A″", "area_percent_of_strongest": 7, "kinetic_energy_and_motion": "O 82%, Se 17%; stretches Se–O antisymmetrically"}, {"frequency_cm-1": 775, "symmetry": "A′", "area_percent_of_strongest": 8, "kinetic_energy_and_motion": "O 84%, Se 15%; stretches Se–O"}, {"frequency_cm-1": 798, "symmetry": "A″", "area_percent_of_strongest": 9, "kinetic_energy_and_motion": "O 89%; stretches Se–O symmetrically"}, {"frequency_cm-1": 804, "symmetry": "A′", "area_percent_of_strongest": 12, "kinetic_energy_and_motion": "O 88%; stretches Se–O"}, {"frequency_cm-1": 808, "symmetry": "A″", "area_percent_of_strongest": 18, "kinetic_energy_and_motion": "O 88%; stretches Se–O"}, {"frequency_cm-1": 820, "symmetry": "A′", "area_percent_of_strongest": 100, "kinetic_energy_and_motion": "O 87%; stretches Se–O"}], "optical_modes_by_where_symmetry_allows_them": {"Raman and infrared": "46A′ + 47A″"}, "mean_electronic_permittivity": 3.67}, "structure": {"cell": {"a": 8.858, "b": 11.278, "c": 5.719, "beta": 108.39}, "sites": [["La", "2a", 0, 0.1097, 0], ["La", "2a", 0.338, 0.1154, 0.6548], ["La", "2a", 0.6402, 0.3838, 0.8163], ["La", "2a", 0.6615, 0.111, 0.3373], ["Se", "2a", 0.3237, 0.3697, 0.1417], ["Se", "2a", 0.9628, 0.3645, 0.4531], ["O", "2a", 0.0286, 0.2518, 0.6532], ["O", "2a", 0.1654, 0.0007, 0.8298], ["O", "2a", 0.2466, 0.261, 0.2734], ["O", "2a", 0.4498, 0.2902, 0.0253], ["O", "2a", 0.4567, 0.4427, 0.3846], ["O", "2a", 0.4938, 0.0119, 0.9921], ["O", "2a", 0.6073, 0.2129, 0.6736], ["O", "2a", 0.8197, 0.4312, 0.5529], ["O", "2a", 0.8339, 0.0018, 0.1665], ["O", "2a", 0.8457, 0.2883, 0.1967]], "relaxed_in": "r²SCAN", "starting_structure": "a guess, made by putting other elements into another crystal's structure, and relaxing or resizing it with learned potentials"}, "ground_state": {"method": "r²SCAN", "program": "dft", "energy_above_hull_meV_per_atom": 8, "magnetic_order": "none"}, "notes_on_the_results": {"notes": ["Its lines under 50 cm⁻¹ aren't counted among the strongest, in the shares or in the efficiencies. They lie close to the laser's own line, and their areas go nearly as the inverse square of an unsure frequency. As calculated, and in percent of the strongest line above 50 cm⁻¹, the area is 14 at 41 cm⁻¹.", "In the vibration at 820 cm⁻¹, with the largest move of an atom taken as 0.1 Å, the first-order changes of length include +0.01 to +0.12 Å for Se–O (1.69 to 1.73 Å long, and changing most at 1.69).", "For the three strongest lines above 50 cm⁻¹, the sites with at least 15% of the kinetic energy are: O1 (55%) in the A′ line at 820 cm⁻¹; O7 (51%) in the A′ line at 609 cm⁻¹; O2 (37%), O9 (31%) and O6 (28%) in the A″ line at 468 cm⁻¹. An element's sites are numbered in the structure's order.", "Polar modes are given at their transverse frequencies, with only the Raman area that is scattered within about 15 cm⁻¹ of those. Their longitudinal and oblique waves scatter at other frequencies, up to 828 cm⁻¹, and are left out of the lines, the total and the shares.", "The remaining notes are on the crystal's structure and ground state.", "The crystal lies 8 meV per atom above another structure of this formula, one from our own calculations in space group Cmc2_1."]}, "run_times": {"this_property": ["r²SCAN DFPT Γ-point phonons, permittivity and Born charges with their ground state (32 atoms, 24 k-points, further k-points of its own for the field's response): 3.1 min on 16 vCPUs (Intel Xeon).", "r²SCAN DFPT Raman tensors and χ⁽²⁾ with their ground state (32 atoms, 12 k-points, 45-point k-mesh for the density and further k-points of its own for the field's response): 7.5 min on 16 vCPUs (Intel Xeon).", "Together these used 2.8 vCPU-hours."]}}